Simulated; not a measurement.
{"formula": "NiTi4Te8", "space_group": "C2/m", "property": "Bader charges", "method": {"name": "r²SCAN+rVV10, with Bader's analysis of the density", "program": "our DFT code", "known_error": "In our tests on over 100 crystals, our DFT code's and VASP's mean charges of an element differed by 0.01 e in the median, and by about 0.3 e at most, in perchlorates, where our DFT code's match a calculation with all the electrons."}, "notes": ["A Bader charge is not an oxidation state: in a salt it's usually smaller, and in an alloy it also counts how the atoms share the space.", "Our own script averages the atoms' charges, and gives any maximum of the density on a bond between two like atoms of a non-metal or metalloid to those atoms.", "Electrons between the atoms, as in an electride, count as an atom's unless the density has a maximum there.", "The values leave out spin–orbit coupling."], "caution": "The crystal's structure or ground state is in some doubt; see the notes after the results.", "structure": {"cell": {"a": 12.637, "b": 7.642, "c": 9.102, "beta": 133.65}, "sites": [["Ni", "2a", 0, 0, 0], ["Ti", "4h", 0, 0.2621, 0.5], ["Ti", "4i", 0.2528, 0, 0.0071], ["Te", "4i", 0.0451, 0, 0.3341], ["Te", "4i", 0.4483, 0, 0.6681], ["Te", "8j", 0.2011, 0.2516, 0.1687]], "relaxed_in": "r²SCAN+rVV10", "starting_structure": "a guess, made by putting other elements into another crystal's structure, and relaxing or resizing it with learned potentials"}, "values": {"mean_charges_e": {"Ni": 0.2, "Ti": 1.45, "Te": -0.75}, "mean_basin_volumes_Å3": {"Ni": 12.8, "Ti": 11.0, "Te": 32.6}}, "ground_state": {"method": "r²SCAN+rVV10", "program": "our DFT code", "energy_above_hull_meV_per_atom": 37, "magnetic_order": "antiferromagnetic", "kind_of_order_is_decided_in_this_method": false}, "notes_on_the_results": {"notes": ["The remaining notes are on the crystal's structure and ground state.", "The magnetic order is undecided, since the lowest states are too close to rank with confidence. DFT often gives a metal weak moments that the real one lacks, so this one's may not be real."]}, "run_times": {"this_property": ["Our DFT code, r²SCAN+rVV10 single point with Bader charges (26 atoms, 147 k-points, spin-polarised): 5.9 min on 16 vCPUs (Intel Xeon)."]}}